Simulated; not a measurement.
{"material": "Fm-3m Li₂S(111) on F-43m BN(110)", "family": "junctions of semiconductors and insulators", "design": {"substrate": "BN F-43m", "film": "Li2S", "fit": 1}, "method": "One abrupt interface between two stoichiometric slabs in vacuum, at 0 K, with the film strained to the substrate. Indices are on the axes of each space group's standard setting. Each crystal was relaxed beforehand in r²SCAN+rVV10 in VASP. The learned potential PET-MAD ranked its faces and endings, and with D3 chose the arrangement, and but for magnetic metals and some other magnets set the film's thinning and inner displacements and each slab's far face, which DFT holds as they are. r²SCAN+rVV10 in our DFT code (PAW, 480 eV, dipole correction) relaxed up to 6 Å on each side of the interface, and the same atoms of each slab alone, for up to three pairs of endings. The values are those of the pair with the highest work of separation less the cost of its two cuts, which is the potential's less what the bare slabs gain in DFT. Band edges are those of the unstrained bulk crystals in HSE06, plus any spin–orbit shift from r²SCAN in VASP, lined up by the atoms' potentials in each slab's middle, and followed to the interface along any field there.", "check_against_measurements": {"summary": "The valence offsets were compared with published measurements on 103 pairs, whatever face was measured, and the conduction offsets on 40, many of them derived from measured gaps. They were 0.91 and 0.93 eV off (root mean square). Half of the valence offsets were within 0.38 eV, but 19 missed by over 1 eV, and the worst by 3.9 eV. Sorted afterwards, those with a face that is said to be made neutral by a partly filled plane, or with a warning of a field, did no better than predicting no change, and those with a gap of over 6 eV were about 1.2 eV off. The work and the dipole are unchecked. About a fifth of the library was added after this comparison: most of its magnets, ordered alloys and semimetals, every crystal of over 24 atoms, and those with Pr, Nd or a noble gas.", "properties": {"valence offset": {"bar": "missed, with a mean error in a change of 0.92 eV, against a bar of 0.35 and 1.76 for predicting no change", "least_change_taken_as_resolved": "0.95 eV"}, "conduction offset": {"bar": "missed, with a mean error in a change of 0.70 eV, against a bar of 0.35 and 1.42 for predicting no change", "least_change_taken_as_resolved": "0.95 eV"}}}, "known_limit": "Our DFT code often warns that a k-mesh, which is shifted off Γ, lacks the crystal's symmetry. For 107 bulk crystals with that warning, the HSE06 gaps were within 0.1 eV of VASP's. Its effect on the slabs is untested.", "warnings": ["Nothing tests how far the two crystals would react in time, or whether this interface could be grown. Other faces, endings or oxygen contents can give very different values."], "substrate": {"formula": "BN", "space_group": "F-43m", "lattice_lengths_A": [3.611, 3.611, 3.611], "face": "(110)", "cells_in_the_ending": 1, "outer_planes_before_relaxing": "BN, BN at 1.3 Å, BN at 2.6 Å", "on_the_relaxed_bare_face": "each element's outermost atom lies at a depth of 0.0 Å for N and 0.2 Å for B", "hse06_gap_eV": 5.79, "r2scan_rvv10_gap_without_spin_orbit_coupling_eV": 4.96, "spin_orbit_coupling_included": false, "bare_ionisation_energy_eV": 7.96, "bare_electron_affinity_eV": 2.17}, "film": {"formula": "Li2S", "space_group": "Fm-3m", "lattice_lengths_A": [5.66, 5.66, 5.66], "face": "(111)", "cells_in_the_ending": 1, "outer_planes_before_relaxing": "Li, S at 0.8 Å, Li at 1.6 Å", "on_the_relaxed_bare_face": "each element's outermost atom lies at a depth of 0.0 Å for Li and 0.7 Å for S", "note": "The lattice lengths are the unstrained crystal's, and the bare levels the strained film's.", "hse06_gap_eV": 4.32, "r2scan_rvv10_gap_without_spin_orbit_coupling_eV": 3.8, "spin_orbit_coupling_included": false, "bare_ionisation_energy_eV": 5.14, "bare_electron_affinity_eV": 0.81}, "fit": "4 cells of Li₂S(111) on 6 of BN(110), with [1-21] along [001], in 55.3 Å² and 204 atoms; the film is strained by +4.2% and −4.3% in the plane and +0.3% along its normal", "values": {"valence_offset_eV": 1.98, "conduction_offset_eV": 0.52, "work_of_separation_J_per_m2": 0.71, "shortest_distance_across_A": 2.07, "interface_dipole_eV": -0.84, "alignment": "staggered (type II), with the lower conduction edge in BN and the higher valence edge in Li₂S"}, "standard_errors": {}, "definitions": {"valence_offset_eV": "The film's valence edge less the substrate's.", "conduction_offset_eV": "The film's conduction edge less the substrate's.", "work_of_separation_J_per_m2": "The energy to part the interface into two relaxed slabs, with the film still strained.", "shortest_distance_across_A": "The shortest distance between an atom of the substrate and one of the film.", "interface_dipole_eV": "How far joining raises the film's levels against the substrate's, from where a common vacuum level puts them."}, "search": ["the learned potential PET-MAD, with D3's dispersion, relaxed 32 placings, and has a work of separation of 0.86 J/m² for this one", "BN ends, before relaxing and in one cell of its face, in BN, BN at 1.3 Å, BN at 2.6 Å", "Li₂S ends, before relaxing and in one cell of its face, in Li, S at 0.8 Å, Li at 1.6 Å"], "other_endings": [], "bonding": "shortest distance across 2.07 Å (Li–N, the film's atom first); contacts within 1.17 times their covalent radii and 0.7 Å of both atoms' shortest: Li–N 7.2 per nm² at 2.07–2.20 Å", "structure": {"cell_A": [[0.0, 7.221, 0.0], [-7.659, 0.0, 0.0], [0.0, 0.0, 46.08]], "symbols": "B N B N B N B N B N B N B N B N B N B N B N B N B N B N B N B N B N B N B N B N B N B N B N B N B N B N B N B N B N B N B N B N B N B N B N B N B N B N B N B N B N B N B N B N B N B N B N B N B N B N B N B N B N B N B N B N B N B N B N B N B N B N B N B N B N B N Li S Li Li S Li Li S Li Li S Li Li S Li Li S Li Li S Li Li S Li Li S Li Li S Li Li S Li Li S Li Li S Li Li S Li Li S Li Li S Li Li S Li Li S Li Li S Li Li S Li Li S Li Li S Li Li S Li Li S Li", "substrate_atoms": 132, "positions_from_the_learned_potential_A": [[-5.11, 3.42, 7.0], [-3.83, 2.76, 6.78], [-3.83, 1.8, 8.01], [-5.11, 0.92, 8.02], [-5.11, 7.22, 9.35], [-3.83, 2.71, 9.33], [-3.83, 1.81, 10.6], [-5.11, 0.9, 10.6], [-5.11, 3.61, 11.88], [-3.83, 2.71, 11.88], [-3.83, 1.81, 13.15], [-5.11, 0.9, 13.15], [-5.11, 0.0, 14.43], [-3.83, 2.71, 14.43], [-3.83, 1.81, 15.71], [-5.11, 0.9, 15.71], [-5.11, 7.22, 16.95], [-3.83, 2.71, 16.98], [-3.83, 1.81, 18.27], [-5.1, 0.94, 18.28], [-5.11, 7.08, 19.32], [-3.82, 2.77, 19.53], [-5.11, 7.03, 7.0], [-3.83, 6.38, 6.78], [-3.83, 5.41, 8.01], [-5.11, 4.53, 8.02], [-5.11, 3.61, 9.35], [-3.83, 6.32, 9.33], [-3.83, 5.42, 10.6], [-5.11, 4.51, 10.6], [-5.11, 7.22, 11.88], [-3.83, 6.32, 11.88], [-3.83, 5.42, 13.15], [-5.11, 4.51, 13.15], [-5.11, 3.61, 14.43], [-3.83, 6.32, 14.43], [-3.83, 5.42, 15.71], [-5.11, 4.51, 15.71], [-5.11, 3.61, 16.95], [-3.83, 6.32, 16.98], [-3.83, 5.42, 18.27], [-5.11, 4.54, 18.29], [-5.1, 3.42, 19.3], [-3.84, 6.38, 19.53], [-2.55, 3.42, 7.0], [-1.28, 2.76, 6.78], [-1.28, 1.8, 8.01], [-2.55, 0.92, 8.02], [-2.55, 7.22, 9.35], [-1.28, 2.71, 9.33], [-1.28, 1.81, 10.6], [-2.55, 0.9, 10.6], [-2.55, 3.61, 11.88], [-1.28, 2.71, 11.88], [-1.28, 1.81, 13.15], [-2.55, 0.9, 13.15], [-2.55, 0.0, 14.43], [-1.28, 2.71, 14.43], [-1.28, 1.81, 15.71], [-2.55, 0.9, 15.71], [-2.55, 7.22, 16.95], [-1.28, 2.71, 16.98], [-1.28, 1.81, 18.28], [-2.55, 0.93, 18.29], [-2.55, 7.03, 19.3], [-1.28, 2.79, 19.52], [-2.55, 7.03, 7.0], [-1.28, 6.38, 6.78], [-1.28, 5.41, 8.01], [-2.55, 4.53, 8.02], [-2.55, 3.61, 9.35], [-1.28, 6.32, 9.33], [-1.28, 5.42, 10.6], [-2.55, 4.51, 10.6], [-2.55, 7.22, 11.88], [-1.28, 6.32, 11.88], [-1.28, 5.42, 13.15], [-2.55, 4.51, 13.15], [-2.55, 3.61, 14.43], [-1.28, 6.32, 14.43], [-1.28, 5.42, 15.71], [-2.55, 4.51, 15.71], [-2.55, 3.61, 16.95], [-1.28, 6.32, 16.98], [-1.27, 5.42, 18.27], [-2.56, 4.55, 18.28], [-2.55, 3.47, 19.32], [-1.27, 6.36, 19.52], [-0.0, 3.42, 7.0], [-6.38, 2.76, 6.78], [-6.38, 1.8, 8.01], [-0.0, 0.92, 8.02], [-7.66, 7.22, 9.35], [-6.38, 2.71, 9.33], [-6.38, 1.81, 10.6], [-7.66, 0.9, 10.6], [0.0, 3.61, 11.88], [-6.38, 2.71, 11.88], [-6.38, 1.81, 13.15], [-7.66, 0.9, 13.15], [-7.66, 0.0, 14.43], [-6.38, 2.71, 14.43], [-6.38, 1.81, 15.71], [0.0, 0.9, 15.71], [-0.0, 7.22, 16.95], [-6.38, 2.71, 16.98], [-6.39, 1.81, 18.27], [-0.0, 0.93, 18.29], [-7.66, 7.05, 19.31], [-6.39, 2.75, 19.52], [-0.0, 7.03, 7.0], [-6.38, 6.38, 6.78], [-6.38, 5.41, 8.01], [-0.0, 4.53, 8.02], [-7.66, 3.61, 9.35], [-6.38, 6.32, 9.33], [-6.38, 5.42, 10.6], [-7.66, 4.51, 10.6], [0.0, 7.22, 11.88], [-6.38, 6.32, 11.88], [-6.38, 5.42, 13.15], [-7.66, 4.51, 13.15], [-7.66, 3.61, 14.43], [-6.38, 6.32, 14.43], [-6.38, 5.42, 15.71], [0.0, 4.51, 15.71], [-0.0, 3.61, 16.95], [-6.38, 6.32, 16.98], [-6.38, 5.42, 18.28], [-7.66, 4.54, 18.29], [-0.0, 3.44, 19.31], [-6.38, 6.4, 19.52], [-6.71, 4.41, 39.3], [-4.79, 5.63, 38.63], [-2.88, 6.83, 37.77], [-4.8, 5.59, 36.17], [-2.88, 6.82, 35.33], [-6.71, 4.44, 34.52], [-2.88, 6.81, 32.9], [-6.71, 4.42, 32.07], [-4.8, 5.64, 31.25], [-6.71, 4.4, 29.62], [-4.8, 5.62, 28.8], [-2.88, 6.85, 27.97], [-4.8, 5.6, 26.34], [-2.88, 6.84, 25.55], [-6.72, 4.45, 24.69], [-2.88, 6.83, 23.06], [-2.87, 4.45, 22.28], [-4.76, 5.71, 21.41], [-2.88, 4.41, 39.3], [-0.96, 5.63, 38.63], [-6.71, 6.83, 37.77], [-0.97, 5.59, 36.17], [-6.71, 6.82, 35.33], [-2.88, 4.44, 34.52], [-6.71, 6.81, 32.9], [-2.88, 4.42, 32.07], [-0.97, 5.64, 31.25], [-2.88, 4.4, 29.62], [-0.97, 5.62, 28.8], [-6.71, 6.85, 27.97], [-0.97, 5.6, 26.34], [-6.71, 6.84, 25.56], [-2.88, 4.45, 24.68], [-6.71, 6.81, 23.06], [-6.72, 4.45, 22.3], [-0.99, 5.68, 21.48], [-0.97, 0.8, 39.3], [-6.71, 2.02, 38.63], [-4.79, 3.22, 37.77], [-6.71, 1.98, 36.17], [-4.8, 3.21, 35.33], [-0.97, 0.83, 34.52], [-4.8, 3.2, 32.9], [-0.97, 0.81, 32.07], [-6.71, 2.03, 31.25], [-0.97, 0.79, 29.62], [-6.71, 2.01, 28.8], [-4.8, 3.24, 27.97], [-6.71, 1.99, 26.34], [-4.8, 3.23, 25.55], [-0.96, 0.84, 24.69], [-4.8, 3.22, 23.06], [-4.8, 0.84, 22.28], [-6.69, 2.07, 21.48], [-4.8, 0.8, 39.3], [-2.88, 2.02, 38.63], [-0.96, 3.22, 37.77], [-2.88, 1.98, 36.17], [-0.97, 3.21, 35.33], [-4.8, 0.83, 34.52], [-0.97, 3.2, 32.9], [-4.8, 0.81, 32.07], [-2.88, 2.03, 31.25], [-4.8, 0.79, 29.62], [-2.88, 2.01, 28.8], [-0.97, 3.24, 27.97], [-2.88, 1.99, 26.34], [-0.97, 3.23, 25.56], [-4.8, 0.84, 24.68], [-0.97, 3.2, 23.06], [-0.96, 0.84, 22.3], [-2.92, 2.1, 21.41]], "relaxed_positions_A": [[-5.11, 3.42, 7.0], [-3.83, 2.76, 6.78], [-3.83, 1.8, 8.01], [-5.11, 0.92, 8.02], [-5.11, 7.22, 9.35], [-3.83, 2.71, 9.33], [-3.83, 1.81, 10.6], [-5.11, 0.9, 10.6], [-5.11, 3.61, 11.88], [-3.83, 2.71, 11.88], [-3.83, 1.81, 13.15], [-5.11, 0.9, 13.15], [-5.11, 0.0, 14.43], [-3.83, 2.71, 14.43], [-3.83, 1.81, 15.71], [-5.11, 0.9, 15.71], [-5.11, 7.21, 16.97], [-3.83, 2.7, 16.97], [-3.83, 1.8, 18.3], [-5.1, 0.92, 18.28], [-5.11, 7.09, 19.37], [-3.82, 2.75, 19.52], [-5.11, 7.03, 7.0], [-3.83, 6.38, 6.78], [-3.83, 5.41, 8.01], [-5.11, 4.53, 8.02], [-5.11, 3.61, 9.35], [-3.83, 6.32, 9.33], [-3.83, 5.42, 10.6], [-5.11, 4.51, 10.6], [-5.11, 7.22, 11.88], [-3.83, 6.32, 11.88], [-3.83, 5.42, 13.15], [-5.11, 4.51, 13.15], [-5.11, 3.61, 14.43], [-3.83, 6.32, 14.43], [-3.83, 5.42, 15.71], [-5.11, 4.51, 15.71], [-5.11, 3.6, 16.96], [-3.83, 6.31, 16.98], [-3.83, 5.4, 18.3], [-5.11, 4.52, 18.29], [-5.11, 3.41, 19.32], [-3.84, 6.36, 19.52], [-2.55, 3.42, 7.0], [-1.28, 2.76, 6.78], [-1.28, 1.8, 8.01], [-2.55, 0.92, 8.02], [-2.55, 7.22, 9.35], [-1.28, 2.71, 9.33], [-1.28, 1.81, 10.6], [-2.55, 0.9, 10.6], [-2.55, 3.61, 11.88], [-1.28, 2.71, 11.88], [-1.28, 1.81, 13.15], [-2.55, 0.9, 13.15], [-2.55, 0.0, 14.43], [-1.28, 2.71, 14.43], [-1.28, 1.81, 15.71], [-2.55, 0.9, 15.71], [-2.55, 7.21, 16.96], [-1.28, 2.7, 16.98], [-1.28, 1.8, 18.31], [-2.55, 0.91, 18.29], [-2.55, 7.02, 19.32], [-1.28, 2.77, 19.52], [-2.55, 7.03, 7.0], [-1.28, 6.38, 6.78], [-1.28, 5.41, 8.01], [-2.55, 4.53, 8.02], [-2.55, 3.61, 9.35], [-1.28, 6.32, 9.33], [-1.28, 5.42, 10.6], [-2.55, 4.51, 10.6], [-2.55, 7.22, 11.88], [-1.28, 6.32, 11.88], [-1.28, 5.42, 13.15], [-2.55, 4.51, 13.15], [-2.55, 3.61, 14.43], [-1.28, 6.32, 14.43], [-1.28, 5.42, 15.71], [-2.55, 4.51, 15.71], [-2.55, 3.6, 16.97], [-1.27, 6.31, 16.97], [-1.27, 5.4, 18.29], [-2.56, 4.53, 18.28], [-2.55, 3.48, 19.37], [-1.27, 6.34, 19.51], [-0.0, 3.42, 7.0], [-6.38, 2.76, 6.78], [-6.38, 1.8, 8.01], [-0.0, 0.92, 8.02], [-7.66, 7.22, 9.35], [-6.38, 2.71, 9.33], [-6.38, 1.81, 10.6], [-7.66, 0.9, 10.6], [0.0, 3.61, 11.88], [-6.38, 2.71, 11.88], [-6.38, 1.81, 13.15], [-7.66, 0.9, 13.15], [-7.66, 0.0, 14.43], [-6.38, 2.71, 14.43], [-6.38, 1.81, 15.71], [0.0, 0.9, 15.71], [-0.0, 7.21, 16.97], [-6.38, 2.7, 16.97], [-6.38, 1.78, 18.29], [-0.01, 0.92, 18.29], [-7.66, 7.05, 19.35], [-6.39, 2.73, 19.51], [-0.0, 7.03, 7.0], [-6.38, 6.38, 6.78], [-6.38, 5.41, 8.01], [-0.0, 4.53, 8.02], [-7.66, 3.61, 9.35], [-6.38, 6.32, 9.33], [-6.38, 5.42, 10.6], [-7.66, 4.51, 10.6], [0.0, 7.22, 11.88], [-6.38, 6.32, 11.88], [-6.38, 5.42, 13.15], [-7.66, 4.51, 13.15], [-7.66, 3.61, 14.43], [-6.38, 6.32, 14.43], [-6.38, 5.42, 15.71], [0.0, 4.51, 15.71], [0.0, 3.6, 16.97], [-6.38, 6.31, 16.98], [-6.38, 5.41, 18.31], [-7.65, 4.52, 18.28], [-0.0, 3.44, 19.35], [-6.38, 6.38, 19.52], [-6.71, 4.36, 39.26], [-4.79, 5.58, 38.59], [-2.88, 6.79, 37.73], [-4.8, 5.54, 36.13], [-2.88, 6.77, 35.29], [-6.71, 4.39, 34.48], [-2.88, 6.76, 32.86], [-6.71, 4.37, 32.03], [-4.8, 5.59, 31.21], [-6.71, 4.35, 29.58], [-4.8, 5.57, 28.76], [-2.88, 6.8, 27.93], [-4.8, 5.55, 26.3], [-2.89, 6.78, 25.46], [-6.72, 4.39, 24.65], [-2.88, 6.78, 23.02], [-2.86, 4.37, 22.15], [-4.77, 5.64, 21.38], [-2.88, 4.36, 39.26], [-0.96, 5.58, 38.59], [-6.71, 6.79, 37.73], [-0.97, 5.54, 36.13], [-6.71, 6.77, 35.29], [-2.88, 4.39, 34.48], [-6.71, 6.76, 32.86], [-2.88, 4.37, 32.03], [-0.97, 5.59, 31.21], [-2.88, 4.35, 29.58], [-0.97, 5.57, 28.76], [-6.71, 6.8, 27.93], [-0.97, 5.55, 26.3], [-6.71, 6.78, 25.48], [-2.87, 4.39, 24.64], [-6.71, 6.75, 23.03], [-6.73, 4.38, 22.2], [-0.98, 5.64, 21.44], [-0.96, 0.75, 39.26], [-6.71, 1.97, 38.59], [-4.79, 3.17, 37.73], [-6.71, 1.93, 36.13], [-4.8, 3.16, 35.29], [-0.97, 0.78, 34.48], [-4.8, 3.15, 32.86], [-0.97, 0.76, 32.03], [-6.71, 1.98, 31.21], [-0.97, 0.74, 29.58], [-6.71, 1.96, 28.76], [-4.8, 3.19, 27.93], [-6.71, 1.94, 26.3], [-4.79, 3.17, 25.46], [-0.96, 0.78, 24.65], [-4.8, 3.17, 23.02], [-4.82, 0.76, 22.14], [-6.7, 2.03, 21.44], [-4.79, 0.75, 39.26], [-2.88, 1.97, 38.59], [-0.96, 3.17, 37.73], [-2.88, 1.93, 36.13], [-0.97, 3.16, 35.29], [-4.8, 0.78, 34.48], [-0.97, 3.15, 32.86], [-4.8, 0.76, 32.03], [-2.88, 1.98, 31.21], [-4.8, 0.74, 29.58], [-2.88, 1.96, 28.76], [-0.97, 3.19, 27.93], [-2.88, 1.94, 26.3], [-0.97, 3.17, 25.48], [-4.81, 0.78, 24.64], [-0.97, 3.14, 23.03], [-0.95, 0.77, 22.2], [-2.91, 2.03, 21.38]], "largest_force_eV_per_A": 0.174}, "run_times": ["structure search with the learned potential PET-MAD and D3 (204 atoms): 890 s on 16 vCPUs (AMD EPYC).", "r²SCAN+rVV10 potentials and edges of a bulk crystal in our DFT code, 2 runs (2 to 3 atoms): 5 to 6 s each on 16 vCPUs (AMD EPYC).", "HSE06 band edges of a bulk crystal in our DFT code, 2 runs (2 to 3 atoms): 5 to 6 s each on 16 vCPUs (AMD EPYC).", "r²SCAN+rVV10 relaxation of a slab in our DFT code, 3 runs (72 to 204 atoms): 32 to 536 s each on 16 vCPUs (Intel Xeon).", "r²SCAN+rVV10 single point of a slab in our DFT code, 3 runs (72 to 204 atoms): 40 to 211 s each on 16 vCPUs (Intel Xeon)."]}